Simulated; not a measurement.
{"property": "how strain changes a point defect's energies", "host": "crystalline InGaZnO4 with Ga and Zn ordered", "formula": "InGaZnO4", "defect": "Ga on a site of In", "symbol": "Ga_In", "method": "Plane-wave PAW DFT, in a supercell of 168 sites with one k-point away from Γ, Gaussian smearing of 0.01 eV and no symmetry, at 0 K and without vibrations, dispersion or spin–orbit coupling. Each charge starts from its own lowest site, structure and spin, which a search of many sites, rebonded shapes and random moves had found in r²SCAN and HSE06, without strain. HSE06 relaxed the atoms to 0.005 eV/Å without strain, and to 0.01 at each strain of the series. DD-r²SCAN and r²SCAN each moved the atoms again, without strain. Each method has its own lattice and elastic constants, and its cutoff's middle is 510 eV in HSE06, 570 eV in DD-r²SCAN and 570 eV in r²SCAN. DD-r²SCAN is a dielectric-dependent global hybrid on r²SCAN, whose 24.7% of exact exchange is the inverse of r²SCAN's optical permittivity. Each relaxed cell was searched for lower electronic states. A strained one starts from the unstrained structure and magnetic order, so another form may come lower under strain. Dipoles come from the stress less the perfect supercell's, averaged over the defect's own symmetry.", "known_error": "Against measurements, and as a share of their mean size, HSE06 missed the volumes of 12 dopants in Si, Ge, GaAs and diamond by 20% on average, the pressure shifts of 16 levels in Si, Ge, GaAs and InP by 19%, and the traceless dipoles of 6 defects in Si and diamond by 26%, with every clear sign right. Most of those levels' shifts are largely the band's own. No other host was checked, and so no oxide or nitride.", "definitions": "Strain and stress are positive in tension. The conventional cell's a lies along x and its b in the plane of x and y, and tensors are listed as xx, yy, zz, yz, xz and xy. The elastic dipole is minus the formation energy's slope in the strain, with the atoms' chemical potentials fixed. The relaxation volume is that energy's slope in the pressure, where 1 Å³ is 6.24 meV/GPa. It's the crystal's change of volume at a fixed number of sites. An atom's listed neighbours are only its nearest, and may leave out bonds that are over about a tenth longer. Under biaxial strain the crystal is a film on the named plane with a free face, and under uniaxial stress a bar along the named direction with free sides, both by linear elasticity. The values hold only for the printed form and its copies under the host's symmetry. Any form on an unlike site or along an unlike bond wasn't strained, though it can lie close in energy and have slopes of the other sign.", "notes": [], "host_crystal": {"space_group": "P2/m", "a_b_c_Å": {"HSE06": [5.751, 3.292, 8.862], "DD-r²SCAN": [5.718, 3.272, 8.774], "r²SCAN": [5.758, 3.296, 8.828]}, "β_in_HSE06_degrees": 103.1, "volume_per_atom_Å3": {"HSE06": 11.67, "DD-r²SCAN": 11.42, "r²SCAN": 11.65}, "bulk_modulus_GPa": {"HSE06": 171, "DD-r²SCAN": 189, "r²SCAN": 176}, "elastic_constants_in_HSE06_GPa": {"C11": 278, "C12": 146, "C13": 133, "C15": 8, "C22": 283, "C23": 132, "C25": -10, "C33": 206, "C35": 2, "C44": 73, "C46": -11, "C55": 71, "C66": 66}, "band_gap_eV": {"HSE06": 3.03, "DD-r²SCAN": 4.2, "r²SCAN": 1.79}, "gap_under_pressure_meV_per_GPa": {"HSE06": 23.1, "DD-r²SCAN": 23.0, "r²SCAN": 19.7}}, "states": [{"charge": 0, "net_spin_μB": 0, "structure_in_HSE06": {"point_group_within_0.1_Å": "2/m", "in_words": "One Ga has 6 O at 2.01 to 2.12 Å, and lies on a site of In, which in the perfect crystal has 6 neighbours at a mean 2.19 Å.", "nearest_atoms_Å": ["Ga 0.00 0.00 0.00", "O -0.91 -1.51 -0.97", "O 0.91 -1.51 0.97", "O -0.91 1.51 -0.97", "O 0.91 1.51 0.97", "O 1.81 0.00 -1.11", "O -1.81 0.00 1.11"]}, "Bader_charges_and_volumes_in_HSE06": "Ga +2.01 e and 7.6 Å³; the perfect host's Ga +1.99 e and 8.0 Å³; the perfect host's In +1.98 e and 11.6 Å³; the perfect host's O -1.33 e and 13.1 Å³; the perfect host's Zn +1.35 e and 9.8 Å³", "elastic_dipole_eV": {"HSE06": [-10.4, -11.2, -4.1, 0.0, -0.2, 0.0], "DD-r²SCAN": [-11.3, -12.0, -4.6, 0.0, -0.2, 0.0], "r²SCAN": [-10.6, -11.2, -4.5, 0.0, -0.2, 0.0]}, "relaxation_volume_Å3": {"HSE06": -6.8, "DD-r²SCAN": -7.0, "r²SCAN": -7.2}, "slopes_of_the_formation_energy": {"meV_per_%_of_biaxial_strain": {"(0 0 1)": {"HSE06": 163, "DD-r²SCAN": 176, "r²SCAN": 163}}, "meV_per_%_of_strain_under_uniaxial_stress": {"[1 0 0]": {"HSE06": 51, "DD-r²SCAN": 52, "r²SCAN": 49}}}}], "agreement_of_the_methods": "Each of the defect's volumes and slopes has 3 methods. Of the 3 that aren't close to zero, they agree on every sign, and their range is a median 7% of the largest size.", "series_in_HSE06": {"hydrostatic_pressure": {"volume_change_%": [-1.5, 0.0, 1.5], "pressure_GPa": [2.68, 0.0, -2.45], "band_gap_eV": [3.092, 3.032, 2.974], "charge_0": {"change_in_formation_energy_meV": [-113, 0, 106], "mean_distance_from_Ga_to_its_6_nearest_O_Å": [2.038, 2.048, 2.057]}}, "biaxial_strain_on_(0 0 1)": {"strain_%": [-2.0, -1.0, 0.0, 1.0, 2.0], "stress_GPa": [-5.47, -2.64, 0.0, 2.47, 4.77], "volume_change_per_unit_strain": 0.71, "band_gap_eV": [3.303, 3.166, 3.032, 2.904, 2.783], "charge_0": {"change_in_formation_energy_meV": [-343, -168, 0, 159, 309], "mean_distance_from_Ga_to_its_6_nearest_O_Å": [2.024, 2.036, 2.048, 2.059, 2.071]}}, "uniaxial_stress_along_[1 0 0]": {"strain_%": [-1.0, 0.0, 1.0], "stress_GPa": [-1.73, 0.0, 1.7], "volume_change_per_unit_strain": 0.24, "band_gap_eV": [3.063, 3.032, 3.002], "charge_0": {"change_in_formation_energy_meV": [-52, 0, 50], "mean_distance_from_Ga_to_its_6_nearest_O_Å": [2.043, 2.048, 2.053]}}}, "run_times": ["HSE06 relaxation and search for lower states of the perfect supercell, in the DFT code (168 atoms): 39 s on one H100.", "HSE06 relaxation and search for lower states, in the DFT code (168 atoms): 34 s on one H100.", "HSE06 relaxations and searches for lower states under strain of the perfect supercell, in the DFT code, 3 runs (168 atoms): 62 to 110 s each on one H200.", "HSE06 relaxations and searches for lower states under strain, in the DFT code (168 atoms): 204 s on one H100.", "DD-r²SCAN relaxation and search for lower states of the perfect supercell, in the DFT code (168 atoms): 48 s on one H200.", "DD-r²SCAN relaxation and search for lower states, in the DFT code (168 atoms): 46 s on one H200.", "r²SCAN relaxation and search for lower states of the perfect supercell, in the DFT code (168 atoms): 88 s on 16 vCPUs (AMD EPYC).", "r²SCAN relaxation and search for lower states, in the DFT code (168 atoms): 114 s on 16 vCPUs (AMD EPYC)."]}